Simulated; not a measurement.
{"material": "I4/mmm Ba₄Sb₂O(101) on P-3m1 SrMg₂Sb₂(0001)", "family": "junctions of semiconductors and insulators", "design": {"substrate": "SrMg2Sb2", "film": "Ba4Sb2O", "fit": 1}, "method": "One abrupt interface between two stoichiometric slabs in vacuum, at 0 K, with the film strained to the substrate. Indices are on the axes of each space group's standard setting. Each crystal was relaxed beforehand in r²SCAN+rVV10 in VASP. The learned potential PET-MAD ranked its faces and endings, and with D3 chose the arrangement, and but for magnetic metals and some other magnets set the film's thinning and inner displacements and each slab's far face, which DFT holds as they are. r²SCAN+rVV10 in our DFT code (PAW, 480 eV, dipole correction) relaxed up to 6 Å on each side of the interface, and the same atoms of each slab alone, for up to three pairs of endings. The values are those of the pair with the highest work of separation less the cost of its two cuts, which is the potential's less what the bare slabs gain in DFT. Band edges are those of the unstrained bulk crystals in HSE06, plus any spin–orbit shift from r²SCAN in VASP, lined up by the atoms' potentials in each slab's middle, and followed to the interface along any field there.", "check_against_measurements": {"summary": "The valence offsets were compared with published measurements on 103 pairs, whatever face was measured, and the conduction offsets on 40, many of them derived from measured gaps. They were 0.91 and 0.93 eV off (root mean square). Half of the valence offsets were within 0.38 eV, but 19 missed by over 1 eV, and the worst by 3.9 eV. Sorted afterwards, those with a face that is said to be made neutral by a partly filled plane, or with a warning of a field, did no better than predicting no change, and those with a gap of over 6 eV were about 1.2 eV off. The work and the dipole are unchecked. About a fifth of the library was added after this comparison: most of its magnets, ordered alloys and semimetals, every crystal of over 24 atoms, and those with Pr, Nd or a noble gas.", "properties": {"valence offset": {"bar": "missed, with a mean error in a change of 0.92 eV, against a bar of 0.35 and 1.76 for predicting no change", "least_change_taken_as_resolved": "0.95 eV"}, "conduction offset": {"bar": "missed, with a mean error in a change of 0.70 eV, against a bar of 0.35 and 1.42 for predicting no change", "least_change_taken_as_resolved": "0.95 eV"}}}, "known_limit": "Our DFT code often warns that a k-mesh, which is shifted off Γ, lacks the crystal's symmetry. For 107 bulk crystals with that warning, the HSE06 gaps were within 0.1 eV of VASP's. Its effect on the slabs is untested.", "warnings": ["Nothing tests how far the two crystals would react in time, or whether this interface could be grown. Other faces, endings or oxygen contents can give very different values."], "caution": "Some of these results are doubtful; see the notes after them.", "substrate": {"formula": "SrMg2Sb2", "space_group": "P-3m1", "lattice_lengths_A": [4.714, 4.714, 7.824], "face": "(0001)", "cells_in_the_ending": 1, "outer_planes_before_relaxing": "Mg, Sb at 0.9 Å, Sr at 2.9 Å", "on_the_relaxed_bare_face": "each element's outermost atom lies at a depth of 0.0 Å for Mg, 0.6 Å for Sb and 2.7 Å for Sr", "hse06_gap_eV": 1.29, "r2scan_rvv10_gap_without_spin_orbit_coupling_eV": 1.3, "spin_orbit_coupling_included": true, "bare_ionisation_energy_eV": 4.08, "bare_electron_affinity_eV": 2.78}, "film": {"formula": "Ba4Sb2O", "space_group": "I4/mmm", "lattice_lengths_A": [5.251, 5.251, 18.231], "face": "(101)", "cells_in_the_ending": 1, "outer_planes_before_relaxing": "BaO, Ba at 0.9 Å, Sb at 1.8 Å, Ba at 2.5 Å", "on_the_relaxed_bare_face": "each element's outermost atom lies at a depth of 0.0 Å for Ba, 0.3 Å for O and 1.9 Å for Sb", "note": "The lattice lengths are the unstrained crystal's, and the bare levels the strained film's.", "hse06_gap_eV": 0.96, "r2scan_rvv10_gap_without_spin_orbit_coupling_eV": 0.91, "spin_orbit_coupling_included": true, "bare_ionisation_energy_eV": 2.2, "bare_electron_affinity_eV": 1.24}, "fit": "3 cells of Ba₄Sb₂O(101) on 8 of SrMg₂Sb₂(0001), with [1-3-1] along [5-4-10], in 153.9 Å² and 225 atoms; the film is strained by +3.6% and −0.6% in the plane and −0.5% along its normal", "values": {"valence_offset_eV": 0.18, "conduction_offset_eV": -0.15, "work_of_separation_J_per_m2": 0.72, "shortest_distance_across_A": 1.9, "interface_dipole_eV": -1.7, "alignment": "straddling (type I), with the lower conduction edge in Ba₄Sb₂O and the higher valence edge in Ba₄Sb₂O"}, "standard_errors": {"work_of_separation_J_per_m2": 0.01, "valence_offset_eV": 0.11, "conduction_offset_eV": 0.11, "interface_dipole_eV": 0.2, "shortest_distance_across_A": 0.42}, "definitions": {"valence_offset_eV": "The film's valence edge less the substrate's.", "conduction_offset_eV": "The film's conduction edge less the substrate's.", "work_of_separation_J_per_m2": "The energy to part the interface into two relaxed slabs, with the film still strained.", "shortest_distance_across_A": "The shortest distance between an atom of the substrate and one of the film.", "interface_dipole_eV": "How far joining raises the film's levels against the substrate's, from where a common vacuum level puts them.", "standard_errors": "Rough allowances for tied endings, a field in a slab, charge in r²SCAN's bands or a semimetal's gap on the k-mesh. They aren't statistical, and leave out the method's own error."}, "search": ["the learned potential PET-MAD, with D3's dispersion, relaxed 32 placings of 2 pairs of endings, and has a work of separation of 0.75 J/m² for this one", "SrMg₂Sb₂ ends, before relaxing and in one cell of its face, in Mg, Sb at 0.9 Å, Sr at 2.9 Å", "Ba₄Sb₂O ends, before relaxing and in one cell of its face, in BaO, Ba at 0.9 Å, Sb at 1.8 Å, Ba at 2.5 Å"], "other_endings": ["in the same DFT with Ba₄Sb₂O ending in Ba, Sb at 1.0 Å, Ba at 1.7 Å, Sb at 2.4 Å, which ranks 0.03 J/m² behind: valence offset −0.03 eV, conduction offset −0.37 eV, dipole −1.29 eV and work of separation 0.70 J/m², with a bare ionisation energy of 2.82 eV for Ba₄Sb₂O and Sb–Mg nearest across (its joined cell's furthest atom, of Mg, moved 2.37 Å; less sure, for a rearranged joined cell)", "another pair of endings ties with the first, in this ranking or in the potential's alone, so its values could have come first"], "bonding": "shortest distance across 1.90 Å (O–Mg, the film's atom first); contacts within 1.17 times their covalent radii and 0.7 Å of both atoms' shortest: O–Mg 1.9 per nm² at 1.90–1.98 Å, Sb–Mg 1.3 per nm² at 2.85–2.99 Å, Ba–Sb 5.2 per nm² at 3.37–3.97 Å, Ba–Mg 1.3 per nm² at 3.59–3.66 Å", "structure": {"cell_A": [[-2.357, 12.246, 0.0], [-11.784, -4.082, 0.0], [0.0, 0.0, 60.48]], "symbols": "Mg Sb Sr Sb Mg Mg Sb Sr Sb Mg Mg Sb Sr Sb Mg Mg Sb Sr Sb Mg Mg Sb Sr Sb Mg Mg Sb Sr Sb Mg Mg Sb Sr Sb Mg Mg Sb Sr Sb Mg Mg Sb Sr Sb Mg Mg Sb Sr Sb Mg Mg Sb Sr Sb Mg Mg Sb Sr Sb Mg Mg Sb Sr Sb Mg Mg Sb Sr Sb Mg Mg Sb Sr Sb Mg Mg Sb Sr Sb Mg Mg Sb Sr Sb Mg Mg Sb Sr Sb Mg Mg Sb Sr Sb Mg Mg Sb Sr Sb Mg Mg Sb Sr Sb Mg Mg Sb Sr Sb Mg Mg Sb Sr Sb Mg Mg Sb Sr Sb Mg Ba Sb Ba Sb Ba Ba O Ba Sb Ba Sb Ba Ba O Ba Sb Ba Sb Ba Ba O Ba Sb Ba Sb Ba Ba O Ba Sb Ba Sb Ba Ba O Ba Sb Ba Sb Ba Ba O Ba Sb Ba Sb Ba Ba O Ba Sb Ba Sb Ba Ba O Ba Sb Ba Sb Ba Ba O Ba Sb Ba Sb Ba Ba O Ba Sb Ba Sb Ba Ba O Ba Sb Ba Sb Ba Ba O Ba Sb Ba Sb Ba Ba O Ba Sb Ba Sb Ba Ba O Ba Sb Ba Sb Ba Ba O", "substrate_atoms": 120, "positions_from_the_learned_potential_A": [[-7.07, 1.36, 6.91], [-9.43, 2.72, 7.47], [-9.42, 0.0, 9.57], [-7.07, 1.36, 11.56], [-9.43, 2.72, 12.46], [-7.07, 1.36, 14.46], [-9.43, 2.72, 15.36], [-9.43, 0.0, 17.37], [-7.07, 1.36, 19.39], [-9.43, 2.72, 20.28], [-7.07, 1.36, 22.29], [-9.43, 2.72, 23.18], [-9.23, 0.05, 24.99], [-7.21, 1.22, 27.56], [-9.39, 2.93, 27.7], [-9.43, 5.45, 6.91], [-11.79, 6.81, 7.47], [-11.78, 4.08, 9.57], [-9.43, 5.44, 11.56], [-11.78, 6.8, 12.46], [-9.43, 5.44, 14.46], [-11.78, 6.8, 15.36], [-11.78, 4.08, 17.37], [-9.43, 5.44, 19.39], [-11.78, 6.8, 20.28], [-9.43, 5.44, 22.29], [-11.78, 6.8, 23.18], [-11.82, 4.17, 25.27], [-9.49, 5.64, 27.36], [-11.9, 6.64, 28.64], [-2.36, 1.36, 6.91], [-4.72, 2.72, 7.47], [-4.71, 0.0, 9.57], [-2.36, 1.36, 11.56], [-4.71, 2.72, 12.46], [-2.36, 1.36, 14.46], [-4.71, 2.72, 15.36], [-4.71, 0.0, 17.37], [-2.36, 1.36, 19.39], [-4.71, 2.72, 20.28], [-2.36, 1.36, 22.29], [-4.71, 2.72, 23.18], [-4.75, 0.12, 25.26], [-2.37, 1.47, 27.14], [-5.96, 3.36, 28.93], [-4.72, 5.45, 6.91], [-7.07, 6.81, 7.47], [-7.07, 4.08, 9.57], [-4.71, 5.44, 11.56], [-7.07, 6.8, 12.46], [-4.71, 5.44, 14.46], [-7.07, 6.8, 15.36], [-7.07, 4.08, 17.37], [-4.71, 5.44, 19.39], [-7.07, 6.8, 20.28], [-4.71, 5.44, 22.29], [-7.07, 6.8, 23.18], [-7.14, 4.12, 25.2], [-4.91, 5.39, 27.2], [-7.19, 7.21, 28.23], [-7.07, 9.53, 6.91], [-7.07, -1.36, 7.47], [-9.42, 8.17, 9.57], [-7.07, 9.52, 11.56], [-7.07, -1.36, 12.46], [-7.07, 9.52, 14.46], [-7.07, -1.36, 15.36], [-9.43, 8.16, 17.37], [-7.07, 9.52, 19.39], [-7.07, -1.36, 20.28], [-7.07, 9.52, 22.29], [-7.07, -1.36, 23.18], [-9.35, 8.21, 25.19], [-7.1, 9.8, 27.18], [-9.41, -0.45, 28.33], [-9.43, -2.72, 6.91], [-11.79, -1.36, 7.47], [-11.78, -4.08, 9.57], [-9.43, -2.72, 11.56], [-11.78, -1.36, 12.46], [-9.43, -2.72, 14.46], [-11.78, -1.36, 15.36], [0.0, 0.0, 17.37], [-9.43, -2.72, 19.39], [-11.78, -1.36, 20.28], [-9.43, -2.72, 22.29], [-11.78, -1.36, 23.18], [-2.34, 11.88, 25.17], [-9.48, -2.92, 27.0], [-11.78, -1.52, 26.41], [-11.79, 1.36, 6.91], [-2.36, 6.81, 7.47], [-2.35, 4.08, 9.57], [-11.78, 1.36, 11.56], [-2.36, 6.8, 12.46], [-11.78, 1.36, 14.46], [-2.36, 6.8, 15.36], [-2.36, 4.08, 17.37], [-11.78, 1.36, 19.39], [-2.36, 6.8, 20.28], [-11.78, 1.36, 22.29], [-2.36, 6.8, 23.18], [-2.59, 4.12, 25.12], [-11.62, 1.28, 27.06], [-2.34, 6.24, 28.13], [-2.36, 9.53, 6.91], [-4.72, 10.89, 7.47], [-4.71, 8.17, 9.57], [-2.36, 9.52, 11.56], [-4.71, 10.89, 12.46], [-2.36, 9.52, 14.46], [-4.71, 10.89, 15.36], [-4.71, 8.16, 17.37], [-2.36, 9.52, 19.39], [-4.71, 10.89, 20.28], [-2.36, 9.52, 22.29], [-4.71, 10.89, 23.18], [-4.78, 8.14, 25.31], [-2.41, 9.2, 27.75], [-4.62, 11.0, 27.59], [-0.7, 3.07, 53.57], [-2.25, 0.39, 52.71], [-5.72, -0.18, 52.58], [-7.05, 8.41, 51.9], [-3.97, 2.85, 50.61], [-5.55, 11.0, 49.9], [-5.64, -0.05, 50.01], [-6.96, -2.33, 49.14], [-1.62, 1.49, 48.1], [-5.16, 0.78, 47.42], [-6.36, 9.61, 46.73], [-3.29, 3.99, 45.75], [-2.44, 0.05, 44.9], [-4.8, 1.42, 44.91], [-6.31, -1.17, 44.06], [-0.89, 2.74, 43.08], [-4.44, 2.04, 42.39], [-5.63, 10.86, 41.7], [-7.28, 7.97, 40.73], [-1.72, 1.3, 39.88], [-4.07, 2.67, 39.89], [-5.59, 0.08, 39.04], [-9.6, 9.43, 38.06], [-3.72, 3.29, 37.37], [-2.55, -0.13, 36.68], [-6.56, 9.22, 35.71], [-1.0, 2.55, 34.86], [-3.35, 3.92, 34.87], [-4.76, 1.25, 34.08], [-6.48, -1.63, 33.0], [-2.98, 4.39, 32.4], [-1.96, 1.0, 31.96], [-5.94, 10.28, 30.93], [-0.78, 3.47, 29.82], [-2.23, 5.71, 30.02], [-10.13, 8.51, 53.57], [-11.68, 5.83, 52.71], [-3.36, 9.35, 52.58], [-2.33, 5.69, 51.9], [-13.4, 8.3, 50.61], [-12.62, 4.2, 49.9], [-3.29, 9.47, 50.01], [-4.61, 7.19, 49.14], [-11.04, 6.93, 48.1], [-2.81, 10.31, 47.42], [-1.64, 6.89, 46.73], [-10.36, -2.81, 45.75], [-11.87, 5.49, 44.9], [-2.44, 10.94, 44.91], [-3.96, 8.35, 44.06], [-10.32, 8.18, 43.08], [-13.87, 7.48, 42.39], [-12.7, 4.06, 41.7], [-2.57, 5.24, 40.73], [-11.15, 6.74, 39.88], [-13.5, 8.11, 39.89], [-3.23, 9.6, 39.04], [-4.88, 6.71, 38.06], [-10.79, -3.52, 37.37], [-11.98, 5.31, 36.68], [-1.85, 6.5, 35.71], [-10.43, 7.99, 34.86], [-10.42, -2.89, 34.87], [-2.51, 10.97, 34.05], [-4.08, 8.01, 33.27], [-10.19, -2.35, 32.19], [-11.34, 6.71, 31.56], [-12.82, 3.64, 31.08], [-9.65, 9.44, 29.64], [-9.45, -0.95, 30.16], [-5.42, 5.79, 53.57], [-6.96, 3.11, 52.71], [-10.43, 2.54, 52.58], [-9.4, -1.12, 51.9], [-8.68, 5.57, 50.61], [-7.9, 1.48, 49.9], [-10.36, 2.67, 50.01], [-11.68, 0.39, 49.14], [-6.33, 4.21, 48.1], [-9.88, 3.51, 47.42], [-8.71, 0.09, 46.73], [-8.0, 6.72, 45.75], [-7.16, 2.77, 44.9], [-9.51, 4.14, 44.91], [-11.03, 1.55, 44.06], [-5.61, 5.46, 43.08], [-9.15, 4.76, 42.39], [-7.99, 1.34, 41.7], [-9.64, -1.56, 40.73], [-6.43, 4.02, 39.88], [-8.79, 5.39, 39.89], [-10.3, 2.8, 39.04], [-11.95, -0.09, 38.06], [-8.43, 6.01, 37.37], [-7.27, 2.59, 36.68], [-8.92, -0.31, 35.71], [-5.71, 5.27, 34.86], [-8.06, 6.64, 34.87], [-9.58, 4.04, 34.17], [-11.25, 1.18, 33.12], [-7.96, 7.03, 32.2], [-6.41, 3.84, 31.71], [-8.23, 0.93, 31.27], [-4.75, 6.65, 30.3], [-6.96, 7.88, 30.08]], "relaxed_positions_A": [[-7.07, 1.36, 6.91], [-9.43, 2.72, 7.47], [-9.42, 0.0, 9.57], [-7.07, 1.36, 11.56], [-9.43, 2.72, 12.46], [-7.07, 1.36, 14.46], [-9.43, 2.72, 15.36], [-9.43, 0.0, 17.37], [-7.07, 1.36, 19.39], [-9.43, 2.72, 20.28], [-7.07, 1.36, 22.29], [-9.43, 2.72, 23.18], [-9.22, 0.06, 25.0], [-7.21, 1.25, 27.57], [-9.4, 2.94, 27.77], [-9.43, 5.45, 6.91], [-11.79, 6.81, 7.47], [-11.78, 4.08, 9.57], [-9.43, 5.44, 11.56], [-11.78, 6.8, 12.46], [-9.43, 5.44, 14.46], [-11.78, 6.8, 15.36], [-11.78, 4.08, 17.37], [-9.43, 5.44, 19.39], [-11.78, 6.8, 20.28], [-9.43, 5.44, 22.29], [-11.78, 6.8, 23.18], [-11.82, 4.17, 25.28], [-9.5, 5.64, 27.37], [-11.93, 6.68, 28.65], [-2.36, 1.36, 6.91], [-4.72, 2.72, 7.47], [-4.71, 0.0, 9.57], [-2.36, 1.36, 11.56], [-4.71, 2.72, 12.46], [-2.36, 1.36, 14.46], [-4.71, 2.72, 15.36], [-4.71, 0.0, 17.37], [-2.36, 1.36, 19.39], [-4.71, 2.72, 20.28], [-2.36, 1.36, 22.29], [-4.71, 2.72, 23.18], [-4.76, 0.12, 25.29], [-2.37, 1.46, 27.16], [-5.92, 3.34, 28.96], [-4.72, 5.45, 6.91], [-7.07, 6.81, 7.47], [-7.07, 4.08, 9.57], [-4.71, 5.44, 11.56], [-7.07, 6.8, 12.46], [-4.71, 5.44, 14.46], [-7.07, 6.8, 15.36], [-7.07, 4.08, 17.37], [-4.71, 5.44, 19.39], [-7.07, 6.8, 20.28], [-4.71, 5.44, 22.29], [-7.07, 6.8, 23.18], [-7.14, 4.12, 25.22], [-4.92, 5.38, 27.22], [-7.2, 7.18, 28.24], [-7.07, 9.53, 6.91], [-7.07, -1.36, 7.47], [-9.42, 8.17, 9.57], [-7.07, 9.52, 11.56], [-7.07, -1.36, 12.46], [-7.07, 9.52, 14.46], [-7.07, -1.36, 15.36], [-9.43, 8.16, 17.37], [-7.07, 9.52, 19.39], [-7.07, -1.36, 20.28], [-7.07, 9.52, 22.29], [-7.07, -1.36, 23.18], [-9.35, 8.22, 25.22], [-7.06, 9.78, 27.2], [-9.4, -0.44, 28.35], [-9.43, -2.72, 6.91], [-11.79, -1.36, 7.47], [-11.78, -4.08, 9.57], [-9.43, -2.72, 11.56], [-11.78, -1.36, 12.46], [-9.43, -2.72, 14.46], [-11.78, -1.36, 15.36], [0.0, 0.0, 17.37], [-9.43, -2.72, 19.39], [-11.78, -1.36, 20.28], [-9.43, -2.72, 22.29], [-11.78, -1.36, 23.18], [-2.34, 11.89, 25.17], [-9.5, -2.92, 27.03], [-11.78, -1.52, 26.44], [-11.79, 1.36, 6.91], [-2.36, 6.81, 7.47], [-2.35, 4.08, 9.57], [-11.78, 1.36, 11.56], [-2.36, 6.8, 12.46], [-11.78, 1.36, 14.46], [-2.36, 6.8, 15.36], [-2.36, 4.08, 17.37], [-11.78, 1.36, 19.39], [-2.36, 6.8, 20.28], [-11.78, 1.36, 22.29], [-2.36, 6.8, 23.18], [-2.6, 4.12, 25.15], [-11.61, 1.28, 27.07], [-2.33, 6.26, 28.14], [-2.36, 9.53, 6.91], [-4.72, 10.89, 7.47], [-4.71, 8.17, 9.57], [-2.36, 9.52, 11.56], [-4.71, 10.89, 12.46], [-2.36, 9.52, 14.46], [-4.71, 10.89, 15.36], [-4.71, 8.16, 17.37], [-2.36, 9.52, 19.39], [-4.71, 10.89, 20.28], [-2.36, 9.52, 22.29], [-4.71, 10.89, 23.18], [-4.77, 8.13, 25.31], [-2.39, 9.2, 27.71], [-4.59, 10.99, 27.66], [-0.71, 3.06, 53.59], [-2.26, 0.37, 52.73], [-5.72, -0.19, 52.6], [-7.05, 8.39, 51.92], [-3.97, 2.84, 50.63], [-5.55, 10.99, 49.92], [-5.65, -0.07, 50.04], [-6.97, -2.35, 49.17], [-1.62, 1.47, 48.12], [-5.17, 0.77, 47.44], [-6.36, 9.6, 46.75], [-3.3, 3.98, 45.77], [-2.45, 0.04, 44.93], [-4.8, 1.4, 44.93], [-6.32, -1.19, 44.08], [-0.9, 2.73, 43.1], [-4.45, 2.02, 42.42], [-5.64, 10.85, 41.73], [-7.29, 7.95, 40.75], [-1.73, 1.29, 39.91], [-4.08, 2.65, 39.91], [-5.6, 0.06, 39.06], [-9.6, 9.42, 38.08], [-3.72, 3.27, 37.4], [-2.56, -0.15, 36.71], [-6.57, 9.2, 35.73], [-1.01, 2.54, 34.89], [-3.36, 3.9, 34.89], [-4.75, 1.27, 34.1], [-6.49, -1.63, 33.03], [-2.98, 4.4, 32.43], [-1.95, 0.99, 31.97], [-5.97, 10.29, 30.98], [-0.81, 3.46, 29.81], [-2.24, 5.72, 30.03], [-10.14, 8.5, 53.59], [-11.68, 5.82, 52.73], [-3.37, 9.33, 52.6], [-2.34, 5.67, 51.92], [-13.4, 8.28, 50.63], [-12.62, 4.18, 49.92], [-3.29, 9.46, 50.04], [-4.61, 7.18, 49.17], [-11.05, 6.92, 48.12], [-2.81, 10.3, 47.44], [-1.65, 6.88, 46.75], [-10.37, -2.82, 45.77], [-11.88, 5.48, 44.93], [-2.45, 10.93, 44.93], [-3.96, 8.34, 44.08], [-10.33, 8.17, 43.1], [-13.87, 7.46, 42.42], [-12.71, 4.04, 41.73], [-2.57, 5.23, 40.75], [-11.15, 6.73, 39.91], [-13.51, 8.1, 39.91], [-3.24, 9.59, 39.06], [-4.89, 6.7, 38.08], [-10.79, -3.53, 37.4], [-11.99, 5.3, 36.71], [-1.85, 6.48, 35.73], [-10.43, 7.98, 34.89], [-10.43, -2.9, 34.89], [-2.49, 10.98, 34.06], [-4.07, 8.01, 33.31], [-10.18, -2.34, 32.22], [-11.36, 6.72, 31.57], [-12.78, 3.62, 31.07], [-9.61, 9.44, 29.64], [-9.44, -0.92, 30.18], [-5.42, 5.78, 53.59], [-6.97, 3.09, 52.73], [-10.44, 2.53, 52.6], [-9.41, -1.13, 51.92], [-8.69, 5.56, 50.63], [-7.91, 1.46, 49.92], [-10.36, 2.66, 50.04], [-11.68, 0.38, 49.17], [-6.34, 4.2, 48.12], [-9.88, 3.49, 47.44], [-8.72, 0.07, 46.75], [-8.01, 6.7, 45.77], [-7.16, 2.76, 44.93], [-9.52, 4.12, 44.93], [-11.03, 1.54, 44.08], [-5.61, 5.45, 43.1], [-9.16, 4.74, 42.42], [-8.0, 1.32, 41.73], [-9.64, -1.57, 40.75], [-6.44, 4.01, 39.91], [-8.79, 5.37, 39.91], [-10.31, 2.79, 39.06], [-11.96, -0.11, 38.08], [-8.44, 5.99, 37.4], [-7.27, 2.57, 36.71], [-8.92, -0.32, 35.73], [-5.72, 5.26, 34.89], [-8.07, 6.63, 34.89], [-9.57, 4.06, 34.22], [-11.24, 1.18, 33.15], [-7.97, 7.0, 32.21], [-6.38, 3.85, 31.73], [-8.23, 0.94, 31.28], [-4.73, 6.7, 30.31], [-7.01, 7.87, 30.09]], "largest_force_eV_per_A": 0.033}, "notes_on_the_results": {"warnings": ["The joined cell has rearranged, moving an atom of Mg in SrMg₂Sb₂ by 2.5 Å, and another search could end elsewhere."]}, "run_times": ["structure search with the learned potential PET-MAD and D3 (225 atoms): 560 s on 16 vCPUs (AMD EPYC).", "r²SCAN+rVV10 potentials and edges of a bulk crystal in our DFT code, 2 runs (5 to 7 atoms): 6 to 7 s each on 16 vCPUs (AMD EPYC).", "HSE06 band edges of a bulk crystal in our DFT code, 2 runs (5 to 7 atoms): 7 to 12 s each on 16 vCPUs (AMD EPYC).", "r²SCAN+rVV10 relaxation of a slab in our DFT code, 5 runs (105 to 225 atoms): 135 to 1,024 s each on 16 vCPUs (AMD EPYC, Intel Xeon).", "r²SCAN+rVV10 single point of a slab in our DFT code, 5 runs (105 to 225 atoms): 56 to 471 s each on 16 vCPUs (AMD EPYC, Intel Xeon)."]}